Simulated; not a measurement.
{"series": "Single impacts of Ar at 25 eV on monoclinic HfO₂(-111), at 30° from the normal, aimed at point 1 of an evenly scattered sequence", "what_changes": "the surface's ending or coverage, and with it the atoms at the aim", "about": "These values are gathered from the members' own records, and the series may have further members that aren't given here. A pair of members is compared in the methods that have both. The methods disagree on it if two put it in opposite orders, each by more than any stated margin, and it's otherwise too close to tell if one is within that margin. Signs are counted likewise. A percentage is null where the mean size is within the margin. Agreement between methods doesn't show that they're right.", "quantities": [{"quantity": "the share of its energy that the projectile takes away, in %", "methods_and_checks": ["Each value is from one trajectory of a neutral atom into a slab at rest, by Born–Oppenheimer dynamics in VASP in the functional that is named. It hasn't been checked against measurements. The periodic cells are small, which can change what leaves and the damage. Such cells were tested against much larger ones with Ar, on a learned potential. Where either cell lost an atom off its top, both lost as many in about 70%. The counts of broken bonds differed by 28% of their mean. Bonds are judged by distance."], "members": [{"member": "bare monoclinic HfO₂(-111)", "note": "In r²SCAN: The Ar is reflected, and keeps 12.18 eV (48.7% of its energy). Nothing else leaves within 154 fs. No bond is left broken or new.", "r²SCAN": 48.7}, {"member": "fluorinated monoclinic HfO₂(-111), with 18.3 F per nm²", "note": "In r²SCAN: The Ar is reflected, and keeps 2.78 eV (11.1% of its energy). Nothing else leaves within 252 fs. Once relaxed, atoms of the slab that have moved by over 1 Å: 2 F (the deepest began 1.0 Å above the host's top), of which 1 took a like atom's place. The furthest move is 2.32 Å. Bonds between its remaining atoms that are broken: 2 Hf–F. New ones: 3 Hf–F and 1 Hf–O (2.15 to 2.86 Å).", "r²SCAN": 11.1}]}, {"quantity": "the projectile's greatest depth beneath the top layer of Hf atoms, in Å", "methods_and_checks": ["Each value is from one trajectory of a neutral atom into a slab at rest, by Born–Oppenheimer dynamics in VASP in the functional that is named. It hasn't been checked against measurements. That layer's height is the one above which the slab at rest has about one such atom per 30 Å²."], "members": [{"member": "bare monoclinic HfO₂(-111)", "note": "Its highest Hf, which is bonded to 6 O, lies 0.3 Å above that layer, and its highest atom of any kind 1.2 Å.", "r²SCAN": -1.41}, {"member": "fluorinated monoclinic HfO₂(-111), with 18.3 F per nm²", "note": "Its highest Hf, which is bonded to 3 O and 5 F, lies 0.3 Å above that layer, and its highest atom of any kind 2.1 Å.", "r²SCAN": -1.34}]}, {"quantity": "the greatest kinetic energy of any of the slab's atoms, in eV", "methods_and_checks": ["Each value is from one trajectory of a neutral atom into a slab at rest, by Born–Oppenheimer dynamics in VASP in the functional that is named. It hasn't been checked against measurements."], "members": [{"member": "bare monoclinic HfO₂(-111)", "r²SCAN": 8.99}, {"member": "fluorinated monoclinic HfO₂(-111), with 18.3 F per nm²", "r²SCAN": 6.85}]}, {"quantity": "the potential energy at the step with the greatest force on the projectile, in eV", "methods_and_checks": ["Single points in VASP on structures from one r²SCAN trajectory for each member, counted from the slab at rest and the projectile far away. All the methods share those structures, and what an impact leaves is partly chance, so their agreement doesn't make a jump between members a trend. No such energy has been checked against a measurement."], "members": [{"member": "bare monoclinic HfO₂(-111)", "r²SCAN": 19.02, "r²SCAN+rVV10": 18.82, "PBEsol": 18.26, "RPBE": 19.84}, {"member": "fluorinated monoclinic HfO₂(-111), with 18.3 F per nm²", "r²SCAN": 9.79, "r²SCAN+rVV10": 9.56, "PBEsol": 9.23, "RPBE": 10.85}], "agreement": {"margin": 0.2, "all methods": {"on_each_member's_sign": {"agree": 2, "disagree": 0}, "on_each_pair's_order": {"agree": 1, "disagree": 0}}, "r²SCAN+rVV10 against r²SCAN": {"on_each_member's_sign": {"agree": 2, "disagree": 0}, "on_each_pair's_order": {"agree": 1, "disagree": 0}, "mean_difference": -0.215, "mean_absolute_difference_as_percent_of_the_mean_size": 1.5, "mean_absolute_difference_in_changes_between_members_as_percent_of_their_mean_size": 0.3}, "PBEsol against r²SCAN": {"on_each_member's_sign": {"agree": 2, "disagree": 0}, "on_each_pair's_order": {"agree": 1, "disagree": 0}, "mean_difference": -0.66, "mean_absolute_difference_as_percent_of_the_mean_size": 4.6, "mean_absolute_difference_in_changes_between_members_as_percent_of_their_mean_size": 2.2}, "RPBE against r²SCAN": {"on_each_member's_sign": {"agree": 2, "disagree": 0}, "on_each_pair's_order": {"agree": 1, "disagree": 0}, "mean_difference": 0.94, "mean_absolute_difference_as_percent_of_the_mean_size": 6.5, "mean_absolute_difference_in_changes_between_members_as_percent_of_their_mean_size": 2.6}}}]}